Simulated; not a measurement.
{"title": "Diffusion of Pt through Mo₃Si, as an interstitial", "series": ["Guests in Mo₃Si, between the sites", "Pt in silicides, between the sites"], "method": "Plane-wave PAW DFT in our DFT code, in a neutral periodic cell of the ideal crystal, of fixed size, at 0 K, with no zero-point energy or spin–orbit coupling. The learned potential PET-MAD-S 1.6 proposed starting structures, and gives none of the values. r²SCAN relaxed them with quicker settings: a 2×2×2 k-mesh, a smearing of 0.2 eV, coarser grids, larger cores for a host's late metals, and plane waves that fade out around 390 eV. r²SCAN's energies are single points at those structures, on a 5×5×5 mesh (interpolated from a coarser one) with that cutoff at 570 eV and a search for lower electronic and magnetic states, and are extrapolated from a smearing of 0.1 eV to none. PBEsol, RPBE and optB86b-vdW gave single points on the coarse mesh, with spin only where r²SCAN has moments and with those structures stretched to each one's own lattice, and take r²SCAN's correction for the mesh.", "search": "The potential found 15 forms and tried 67 paths between them. r²SCAN then made 27 relaxations, screened the saddles that could matter by single points, and made 12 climbing-image elastic bands, from bent starts. No saddle's vibrations were calculated. The search lets the guest push out a host atom that stays near, but adds no other defect to the ideal crystal. This is diffusion through the perfect lattice, while in a real film grain boundaries are often much faster.", "definitions": "The migration barrier is the highest saddle of the lowest path found on which the guest can travel without end, over the defect's lowest form. The highest saddle over the guest's own element is the solution energy plus the barrier. The guest comes from face-centred cubic Pt. A relaxation volume is by how much the defect would swell a free crystal, and directions are on the conventional cell's three axes.", "known_errors": "Interstitials' barriers in compounds haven't been checked against measurements. In tests, a final mesh 1.6 times as dense moved 9 barriers by 0.01 eV on average (0.4% of their size, and 0.03 eV at most), and 21 vacancies' formation energies by 0.03 eV on average (1.4% of their size, and 0.13 eV at most). Cells of twice the size moved 14 barriers by 0.09 eV on average (3.0% of their size, and 0.39 eV at most), and 12 vacancies' formation energies by 0.07 eV on average (2.3% of their size, and 0.29 eV at most). VASP in our DFT code's place moved 7 barriers by 0.01 eV on average (0.3% of their size, and 0.02 eV at most), and 4 vacancies' formation energies by 0.01 eV on average (0.3% of their size, and 0.02 eV at most). The search can miss a lower path or form. Of 53 routes that a test searched again, twice as hard and with other potentials, 4 ended with a saddle or a resting form over 0.1 eV lower, and 2 with one that much higher, by up to 23% of the barrier. ", "doubts": ["Some of these results are doubtful; see the notes after them."], "host": {"name": "Mo₃Si", "structure": "Cr₃Si type (A15)", "space_group": "Pm-3n (223)", "r²SCAN lattice constants, Å": [4.884, 4.884, 4.884], "r²SCAN bulk modulus, GPa": 264, "supercell": "128 sites, at least 13.81 Å from their images", "formation energy, eV per atom": {"r²SCAN": -0.33, "PBEsol": -0.37, "RPBE": -0.31, "optB86b-vdW": -0.31}, "r²SCAN mean Bader charges, e": {"Mo": 0.2, "Si": -0.62}, "r²SCAN chemical potentials, in eV from the pure elements'": {"Mo-rich": {"Mo": 0.0, "Si": -1.32}, "Si-rich": {"Mo": -0.44, "Si": 0.0}}}, "values": {"migration barrier, eV": {"r²SCAN": 1.39, "PBEsol": 1.45, "RPBE": 1.37, "optB86b-vdW": 1.38}, "solution energy, eV": {"r²SCAN": 5.81, "PBEsol": 5.76, "RPBE": 5.31, "optB86b-vdW": 5.51}, "highest saddle over the guest's own element, eV": {"r²SCAN": 7.2, "PBEsol": 7.2, "RPBE": 6.68, "optB86b-vdW": 6.88}, "directions": "That barrier is for travel in all three dimensions.", "agreement": "r²SCAN, PBEsol, RPBE and optB86b-vdW put the migration barrier from 1.37 to 1.45 eV, a spread of 6% of r²SCAN's value."}, "rates": {"about": "Each is log₁₀ of a rate in s⁻¹, as ν exp(−E/kT) with that functional's energy. ν is 2 THz, the frequency in a sine-shaped well of the limiting hop's r²SCAN height, length and mass. That leaves out the entropy and the number of equivalent hops, which can add two or more decades, and an error of 0.1 eV is 0.75 decades at 400 °C.", "one interstitial's passages over the highest saddle": {"100 °C": {"r²SCAN": -6.5, "PBEsol": -7.2, "RPBE": -6.2, "optB86b-vdW": -6.3}, "400 °C": {"r²SCAN": 1.9, "PBEsol": 1.5, "RPBE": 2.0, "optB86b-vdW": 2.0}, "800 °C": {"r²SCAN": 5.8, "PBEsol": 5.5, "RPBE": 5.9, "optB86b-vdW": 5.8}}}, "the lowest form, in r²SCAN": {"form": "The guest lies off the sites, 1.07 Å from the nearest. Empty or shared site: Mo (1.1 Å from the guest). An atom of Mo (2.8 Å from the guest) stands on a site of Si. An atom of Si lies off the sites, 2.14 Å from the guest.", "guest's nearest atoms' distances, Å": {"Si": [2.14, 2.22], "Mo": [2.5, 2.51, 2.65, 2.72, 2.75, 2.76]}, "guest's Bader charge, e": -2.15, "guest's Bader volume, Å³": 18.9, "guest's moment, μB": 0.0, "relaxation volume, Å³": 25.1, "atoms around the guest (x y z from it, Å)": "Si -0.09 2.14 0.05; Si 0.04 -1.70 -1.44; Mo 1.32 -1.59 1.41; Mo -1.24 -1.63 1.44; Mo 0.01 1.16 -2.38; Mo 0.10 1.14 2.47; Mo -2.45 -0.18 -1.24; Mo 2.49 -0.18 -1.18; Mo -2.28 1.05 1.22; Si 2.48 1.05 1.28"}, "the highest saddle, in r²SCAN": {"on a hop in which": "the guest moves 2.19 Å and an atom of Si moves 2.17 Å", "guest's nearest atoms' distances, Å": {"Si": [2.08], "Mo": [2.4, 2.41, 2.41]}, "guest's Bader charge, e": -1.68, "guest's Bader volume, Å³": 18.6, "guest's moment, μB": 0.0, "relaxation volume, Å³": 27.3, "atoms around the guest (x y z from it, Å)": "Si -1.23 -1.18 1.19; Mo 2.15 -0.86 -0.61; Mo 0.58 2.18 0.85; Mo -0.88 0.61 -2.16; Mo 1.82 -0.71 1.92; Mo -0.74 -1.92 -1.83; Mo -1.95 1.84 0.71; Si 1.74 1.77 -1.77; Mo 0.52 -3.15 0.69; Mo -0.71 0.55 3.15; Mo -3.19 -0.69 -0.55"}, "path": {"about": "Energies here are r²SCAN's with the quicker settings, over form A, which is the lowest with the final ones. These hops can be repeated without end, and each round advances the guest by 2.44 Å along [0 1 0] on average.", "forms": {"A": {"energy, eV": 0.0, "form": "The guest lies off the sites, 1.07 Å from the nearest. Empty or shared site: Mo (1.1 Å from the guest). An atom of Mo (2.8 Å from the guest) stands on a site of Si. An atom of Si lies off the sites, 2.14 Å from the guest."}, "B": {"energy, eV": 0.35, "form": "The guest is on a site of Si, 0.08 Å from its centre. Empty or shared site: Mo (2.8 Å from the guest). An atom of Si (2.3 Å from the guest) lies off the sites, 2.29 Å from an atom of Mo. An atom of Mo (3.8 Å from the guest) lies off the sites, 2.29 Å from an atom of Si."}, "C": {"energy, eV": 0.52, "form": "The guest is on a site of Si, 0.08 Å from its centre. An atom of Si (2.3 Å from the guest) lies off the sites, 2.25 Å from an atom of Si."}, "D": {"energy, eV": 0.92, "form": "The guest lies off the sites, 1.72 Å from the nearest."}}, "hops": [{"from": "B", "to": "C", "in which": "an atom of Mo moves 0.89 Å and an atom of Si moves 0.88 Å", "top, eV": 0.56}, {"from": "C", "to": "D", "in which": "the guest moves 2.19 Å and an atom of Si moves 2.17 Å", "top, eV": 1.43}, {"from": "D", "to": "C", "in which": "the guest moves 2.19 Å and an atom of Si moves 2.17 Å", "top, eV": 1.43}, {"from": "C", "to": "B", "in which": "an atom of Mo moves 0.89 Å and an atom of Si moves 0.88 Å", "top, eV": 0.56}, {"from": "B", "to": "B", "in which": "an atom of Mo moves 1.76 Å and an atom of Si moves 1.27 Å", "top, eV": 1.16}]}, "notes_on_the_results": {"doubts": ["With the quicker settings r²SCAN also found a structure 0.31 eV under the lowest interstitial, in which the defect has come apart or disordered the host. It isn't counted."]}, "run_times": ["r²SCAN relaxation of the perfect supercell, in our DFT code (128 atoms): 153 s on 16 vCPUs (Intel Xeon).", "r²SCAN single points at the full cutoff, on the fine mesh with a search for lower electronic states, and on the coarse mesh, in our DFT code, 4 runs (128 to 129 atoms): 49 to 52 s each on one H100.", "single points in PBEsol, RPBE, optB86b-vdW, in our DFT code, 2 runs (128 to 129 atoms): 19 to 29 s each on one H100.", "relaxations of a reference crystal or molecule in each functional, in our DFT code, 8 runs (1 to 8 atoms): 11 to 32 s each on 8 vCPUs (AMD EPYC, AMD EPYC 9755, Intel Xeon).", "a search for forms and paths with the learned potential PET-MAD-S 1.6, which only proposes structures, 2 runs (129 atoms): 2,733 to 8,592 s each on 8 vCPUs (AMD EPYC).", "a stretch of the search for the lowest path, which is many r²SCAN relaxations and elastic bands, in our DFT code (129 atoms): 549 s on one H100."]}